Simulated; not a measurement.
{"subject": "a clean grain boundary", "material": "TiN (rock salt)", "boundary": "Σ9 (221)[1-10] symmetric tilt boundary", "method": "Plane-wave PAW DFT in our DFT code, at 0 K, without vibrations or spin–orbit coupling. The cell is a periodic bicrystal of 136 atoms, with two equivalent boundaries about 13 Å apart. r²SCAN relaxed its atoms (to 0.01 eV/Å, from a shaken start in place of the program's test for saddles) and its third vector, with the other two held at r²SCAN's bulk lattice. The boundary's energy is the bicrystal's excess over the perfect crystal, on the same k-points in the plane. The work of separation is the energy to part one boundary into two faces in the same repeat, so it has no plastic work and no larger reconstruction. The faces are as the cut leaves them, and may keep part of the boundary. They may also be rough, or rebuild within that repeat as they relax. r²SCAN relaxed the faces on a coarser mesh, and their energy is on the bicrystal's. The values in PBEsol and RPBE are single points on r²SCAN's structures, scaled evenly to each method's own bulk volume. The bicrystal's mesh has 64 k-points, a Gaussian smearing of 0.15 eV is extrapolated to none, and the smooth cutoff's middle is 510 eV in r²SCAN, 480 eV in PBEsol and 480 eV in RPBE. The search for lower electronic states was on for these energies.", "search": "Potentials only proposed the structures. 5,439 trials, many with annealing, varied the grains' slide and the boundary's number of atoms, in repeats of up to 3 coincidence cells, at the crystal's own composition. Most ran on the learned potential NEP89, and the learned potential PET-MAD ranked the best. The first two searches, which were independent, ended on the same energy. r²SCAN relaxed 7 candidates, and this is the lowest that ended soundly, or the simplest within 0.003 J/m² plus 0.7% of it. The cut is the weakest that the potential found in 757 trials, in the boundary's own repeat and a larger one. It tried flat and wavy cuts, and others from annealing which side each atom goes to, on a fitted count of broken bonds.", "lab_check": "Our energies of conducting compounds' boundaries have no lab check, as we found no usable measurement.", "our_tests": "These are of samples from all our crystals. Of 62 boundaries searched again, about three times as long and from other seeds, 4 fell by 3 to 5% in energy and no other by over 1%. In 30, grains 1.7 times as thick changed the energy by 1.3% on average (at most 6.5%), and the excess volume by 0.03 Å (10% of its mean). Relaxing 13 again, with no symmetry and the program's own tolerances and test for saddles, left 12 within 0.5%, while one grain of the other transformed. On six, VASP's r²SCAN was within 3% of our DFT code's in the work of separation, and in the energy within 4%, or 0.003 J/m² for a twin of 0.02.", "doubts": ["Its work of separation is an upper bound, as a larger repeat or a further search may find a weaker cut."], "geometry": {"relation": "The upper grain is the lower one turned by 180° about the boundary's normal.", "disorientation_deg": 38.9, "lower_grain's_directions": {"x": "[1-10]", "y": "[11-4]"}, "r²SCAN_lattice_constants_A": [4.232, 4.232, 4.232], "in_series": ["symmetric tilt about [1-10], at 141.1° (the tilt angle, which is 0° on (001))", "the misorientation of the (114) twin, on other planes through [1-10], at 90° (the plane's inclination to (114))"]}, "boundary_energy_J_m2": {"r²SCAN": 2.4, "PBEsol": 2.474, "RPBE": 1.982}, "work_of_separation_J_m2": {"r²SCAN": 2.82, "PBEsol": 2.95, "RPBE": 1.96}, "agreement": "The methods agree on the sign of the boundary's energy, and span 21% of r²SCAN's value. The methods agree on the sign of the work of separation, and span 35% of r²SCAN's value.", "r²SCAN_plain_faces": {"about": "r²SCAN relaxed the perfect crystal's slab, 14 Å thick or more and in its smallest repeat, at the flat cut on this plane that the potential found weakest. Where the grains' planes differ, it's the mean of their two slabs. They weren't rebuilt, and here lie well above the faces that the boundary's own cut leaves. The work to those faces is the work of that cleaving less the boundary's energy.", "work_of_cleaving_the_perfect_crystal_J_m2": 6.28, "work_of_separation_to_those_faces_J_m2": 3.87}, "r²SCAN_form": {"about": "A bond joins unlike atoms within 2.64 Å, so any between like atoms go uncounted. An atom is disturbed if its nearest shells, of twelve or more atoms, lie, as a root mean square, over a tenth of the shortest bond from their places in either grain. A hole's radius is the distance from its middle to the nearest nucleus. Counts are for one boundary.", "excess_volume_A3_per_A2": 0.6, "repeat_in_coincidence_cells": 2, "repeat's_area_A2": 53.7, "the_boundary's_plane_is": "a glide plane", "disturbed_atoms_per_nm2": 67.0, "net_bonds_missing_per_nm2": 22.3, "bonds_cut_in_separation_per_nm2": 24.2, "shortest_distances_A": {"bicrystal": {"N–N": 2.72, "N–Ti": 1.94, "Ti–Ti": 2.74}, "bulk": {"N–N": 2.99, "N–Ti": 2.12, "Ti–Ti": 2.99}}, "roomiest_hole's_radius_A": {"bicrystal": 1.98, "bulk": 1.83}}, "r²SCAN_sites": {"about": "The 12 most disturbed of the boundary's unlike sites, and then the bulk's.", "columns": ["element", "height_over_the_boundary_A", "in_each_repeat", "bonds", "shortest_bond_A", "mean_bond_A", "voronoi_volume_A3", "bader_charge_e"], "rows": [["Ti", 0.07, 2, 5, 1.98, 2.07, 10.8, 1.7], ["N", 0.02, 2, 5, 2.05, 2.08, 10.8, -1.71], ["Ti", 0.81, 2, 4, 1.94, 2.03, 12.6, 1.7], ["N", 0.69, 2, 4, 1.98, 2.05, 12.5, -1.65], ["Ti", 1.36, 2, 5, 1.99, 2.08, 10.6, 1.78], ["N", 1.38, 2, 5, 2.05, 2.09, 10.8, -1.76], ["Ti", 1.37, 2, 6, 2.04, 2.11, 9.3, 1.87], ["N", 1.34, 2, 6, 2.07, 2.11, 9.4, -1.89], ["N", 2.09, 2, 5, 1.94, 2.08, 10.8, -1.7], ["N", 2.07, 2, 5, 1.99, 2.06, 10.6, -1.71], ["Ti", 2.14, 2, 5, 2.03, 2.09, 11.0, 1.65], ["Ti", 2.14, 2, 5, 2.05, 2.08, 10.8, 1.66], ["Ti", "bulk", null, 6, 2.12, 2.12, 9.5, 1.83], ["N", "bulk", null, 6, 2.12, 2.12, 9.5, -1.83]]}, "r²SCAN_other_forms": [{"repeat_in_coincidence_cells": 1, "boundary_energy_J_m2": 2.422, "excess_volume_A3_per_A2": 0.64}, {"repeat_in_coincidence_cells": 2, "boundary_energy_J_m2": 2.439, "excess_volume_A3_per_A2": 0.6}], "r²SCAN_structure": {"about": "The relaxed bicrystal, in Cartesian Å. One boundary lies at z = 12.59, and the other at about 0.", "cell": [[5.985, 0.0, 0.0], [0.0, 8.978, 0.0], [0.0, 0.0, 25.189]], "atoms": ["N 2.98 4.45 0.02", "Ti 4.51 8.87 0.07", "N 4.49 6.99 0.69", "Ti 3.05 2.56 0.81", "N 3.00 0.48 1.34", "Ti 1.46 4.84 1.36", "Ti 4.50 5.07 1.37", "N 0.03 0.40 1.38", "N 1.55 2.98 2.07", "N 4.43 3.00 2.09", "Ti 5.93 7.45 2.14", "Ti 3.05 7.50 2.14", "Ti 1.48 1.00 2.70", "Ti 4.52 1.02 2.73", "N 2.97 5.49 2.76", "N 0.01 5.47 2.77", "Ti 5.98 3.47 3.41", "N 4.49 7.98 3.49", "N 1.50 7.98 3.49", "Ti 2.99 3.52 3.54", "Ti 1.49 5.98 4.16", "N 2.99 1.49 4.17", "N 0.01 1.50 4.17", "Ti 4.49 5.96 4.18", "Ti 0.00 8.48 4.88", "N 1.49 3.99 4.89", "N 4.50 3.98 4.89", "Ti 2.99 8.48 4.90", "Ti 4.48 1.99 5.58", "Ti 1.49 1.99 5.58", "N 2.99 6.48 5.59", "N 0.00 6.48 5.60", "Ti 0.01 4.47 6.27", "N 1.50 0.00 6.30", "N 4.49 0.00 6.30", "Ti 2.99 4.51 6.33", "N 2.99 2.50 7.00", "N 0.00 2.50 7.00", "Ti 1.50 6.99 7.01", "Ti 4.49 6.99 7.01", "Ti 0.01 0.50 7.69", "N 4.48 5.00 7.70", "N 1.51 4.99 7.71", "Ti 2.99 0.50 7.72", "Ti 4.49 3.01 8.41", "N 2.98 7.48 8.42", "N 5.98 7.48 8.43", "Ti 1.50 3.00 8.43", "Ti 0.00 5.45 9.05", "N 1.50 1.00 9.10", "N 4.49 0.99 9.11", "Ti 3.00 5.51 9.18", "N 2.98 3.51 9.83", "N 0.02 3.48 9.83", "Ti 4.46 7.96 9.87", "Ti 1.51 7.98 9.90", "Ti 5.92 1.48 10.46", "Ti 3.05 1.53 10.46", "N 4.55 5.97 10.51", "N 1.44 6.00 10.52", "N 2.97 8.58 11.22", "Ti 4.48 3.91 11.22", "Ti 1.53 4.14 11.23", "N 5.98 8.49 11.25", "Ti 5.93 6.41 11.79", "N 4.49 1.99 11.90", "Ti 4.47 0.11 12.53", "N 0.02 4.52 12.57", "N 3.01 4.52 12.62", "Ti 1.48 0.11 12.66", "N 1.50 1.99 13.29", "Ti 2.94 6.41 13.40", "N 2.99 8.49 13.94", "Ti 4.53 4.14 13.96", "Ti 1.49 3.91 13.97", "N 5.96 8.58 13.97", "N 4.43 6.00 14.67", "N 1.56 5.97 14.68", "Ti 2.93 1.48 14.73", "Ti 0.05 1.53 14.73", "Ti 4.50 7.98 15.29", "Ti 1.46 7.96 15.32", "N 3.02 3.48 15.36", "N 5.98 3.51 15.36", "Ti 0.01 5.51 16.01", "N 1.50 0.99 16.08", "N 4.49 1.00 16.09", "Ti 2.99 5.45 16.14", "Ti 4.50 3.00 16.76", "N 2.99 7.48 16.76", "N 5.98 7.48 16.77", "Ti 1.50 3.01 16.78", "Ti 5.98 0.50 17.47", "N 4.50 4.99 17.48", "N 1.49 5.00 17.49", "Ti 3.00 0.50 17.50", "Ti 1.50 6.99 18.18", "Ti 4.49 6.99 18.18", "N 3.00 2.50 18.19", "N 5.99 2.50 18.19", "Ti 5.98 4.51 18.86", "N 4.49 0.00 18.89", "N 1.50 0.00 18.89", "Ti 3.00 4.47 18.92", "N 2.99 6.48 19.59", "N 5.98 6.48 19.60", "Ti 1.49 1.99 19.61", "Ti 4.49 1.99 19.61", "Ti 5.98 8.48 20.29", "N 1.51 3.98 20.29", "N 4.48 3.99 20.30", "Ti 3.00 8.48 20.31", "Ti 1.49 5.96 21.01", "N 3.00 1.50 21.02", "N 0.00 1.49 21.02", "Ti 4.48 5.98 21.03", "Ti 5.99 3.52 21.65", "N 4.49 7.98 21.70", "N 1.50 7.98 21.70", "Ti 2.99 3.47 21.78", "N 3.00 5.47 22.42", "N 5.96 5.49 22.43", "Ti 1.53 1.02 22.46", "Ti 4.47 1.00 22.49", "Ti 0.06 7.50 23.05", "Ti 2.94 7.45 23.05", "N 1.44 3.00 23.10", "N 4.54 2.98 23.12", "N 3.02 0.40 23.81", "Ti 1.50 5.07 23.82", "Ti 4.45 4.84 23.83", "N 0.00 0.48 23.84", "Ti 0.05 2.56 24.38", "N 1.49 6.99 24.50", "Ti 1.52 8.87 25.12", "N 5.97 4.45 25.17"]}, "notes_on_the_results": {"doubts": ["In r²SCAN and RPBE the cleaved cell is spin-polarised."]}, "run_times": ["search for the boundary's low forms, on the learned potential NEP89 (in LAMMPS) and the learned potential PET-MAD, 5 runs: 1,207 to 1,443 s each on 16 vCPUs (AMD EPYC, Intel Xeon).", "r²SCAN relaxation of the bulk, in our DFT code (2 atoms): 16 s on 16 vCPUs (AMD EPYC).", "r²SCAN relaxation of one form of the boundary, with single points of it and of the perfect crystal, in our DFT code, 4 runs (136 to 204 atoms): 193 to 459 s each on 32 vCPUs (AMD EPYC).", "r²SCAN relaxation of one form of the boundary, with single points of it and of the perfect crystal, in our DFT code, 3 runs (68 to 76 atoms): 164 to 238 s each on 16 vCPUs (AMD EPYC).", "choice of the supercell (272 atoms): 2 s on 16 vCPUs (AMD EPYC).", "r²SCAN relaxation of the boundary's supercell, in our DFT code, 2 runs (272 atoms): 60 to 159 s each on 32 vCPUs (AMD EPYC).", "search for the weakest cut, on the learned potential PET-MAD, 2 runs (136 to 272 atoms): 132 to 258 s each on 16 vCPUs (AMD EPYC).", "r²SCAN relaxation and single point of the cleaved cell, in our DFT code, 2 runs (136 atoms): 2,476 to 2,593 s each on 32 vCPUs (AMD EPYC).", "r²SCAN single points of the bicrystal and the perfect crystal, in our DFT code, 2 runs (136 atoms): 360 to 773 s each on 32 vCPUs (AMD EPYC, Intel Xeon).", "search for the weakest cut, by annealing on broken bonds and then on the learned potential PET-MAD, 2 runs (136 to 272 atoms): 236 to 418 s each on 16 vCPUs (AMD EPYC).", "r²SCAN relaxation and single point of the cleaved cell, in our DFT code, 2 runs (40 to 136 atoms): 44 to 206 s each on one H100.", "PBEsol relaxation of the bulk, in our DFT code (2 atoms): 14 s on 16 vCPUs (AMD EPYC).", "PBEsol single points of the bicrystal and the perfect crystal, in our DFT code (136 atoms): 187 s on 32 vCPUs (AMD EPYC).", "PBEsol single point of the cleaved cell, in our DFT code (136 atoms): 60 s on one H100.", "RPBE relaxation of the bulk, in our DFT code (2 atoms): 17 s on 16 vCPUs (AMD EPYC).", "RPBE single points of the bicrystal and the perfect crystal, in our DFT code (136 atoms): 237 s on 32 vCPUs (AMD EPYC).", "RPBE single point of the cleaved cell, in our DFT code (136 atoms): 68 s on one H100.", "r²SCAN single points of the bicrystal and the perfect crystal, in our DFT code (76 atoms): 893 s on 16 vCPUs (AMD EPYC).", "search for the perfect crystal's weakest flat cut, on the learned potential PET-MAD (40 atoms): 34 s on 8 vCPUs (AMD EPYC)."]}